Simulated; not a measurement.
{"series": "Thermal ALD from [Cu(iPr-amd)]2 and AlH(CH3)2", "what_changes": "the film or its face", "about": "These values are gathered from the members' own records, and the series may have further members that aren't given here. A pair of members is compared in the methods that have both. The methods disagree on it if two put it in opposite orders, each by more than any stated margin, and it's otherwise too close to tell if one is within that margin. Signs are counted likewise. A percentage is null where the mean size is within the margin. Agreement between methods doesn't show that they're right.", "quantities": [{"quantity": "the lowest temperature at which the precursor by itself goes on depositing its metal, or a carbide, nitride, oxide or phosphide of it, in K", "methods_and_checks": ["Our own mean-field simulations of thermal ALD on one face of the film, every 25 °C from 50 to 650 °C, with rate constants from plane-wave DFT: rev-vdW-DF2's structures and vibrations, and each functional's single points. Doses are 10 Pa of the precursor for 2 s and 100 Pa of each co-reactant for 10 s. optB88-vdW is close kin to rev-vdW-DF2, and RPBE has no dispersion, which can give a molecule a false barrier to landing. The model has only the film's own surface and buries free carbon only where a quantity says so, so it can miss the decomposition that ends a real window. It assumes that by-products never return, so that an uphill cycle can run, that a dose of Si or B limits itself, and that just one layer of a compound film can react in a cycle, and mixes freely. It also assumes that H and a co-reactant's own species don't crowd the precursor's, though in DFT's layers they do. Many windows rest on that, so a note gives rev-vdW-DF2's value with shared crowding where it differs. Each cycle has its own list of steps, whose choice can change a carbon-bearing precursor's growth hundreds of times, and decide whether there is any. A full layer can jam, since a step's products need their whole size in it, which can give a false lack of growth. Growth can be very sensitive to those sizes: making one residue 7% smaller cut one cycle's a hundredfold, and giving fragments that differ only in H their own sizes, in place of one, moved some onsets by over 200 K, in several functionals alike. Growth counts as the film's where it's near its composition, the precursor doesn't go on depositing with its residues, and no one foreign solid stays favoured, with over one atom a nm² of its foreign elements on the face, through all the doses (in unlimited growth, the precursor's) of the last cycle, or of most of the last ones where they swing. One usually is after some dose, so a real film may be impure. Growth doesn't count as self-limited where a longer dose of the precursor, or of a co-reactant with Al or Zn, was found to raise the deposit steeply, to several layers. All four functionals put every checked deposition from a halide, a carbonyl or RuO4 too far uphill, by about half of its enthalpy's mean size, so a lack of growth, or etching, may be false even where they agree. This model missed our pass mark against published processes (70% of each outcome right, and temperatures within 50 K, better than guessing their median and 75% in order). So did an earlier version, whose cases guided its changes. It ran at its own doses, on flat faces, and is fitted to no case, but wasn't built blind to any. Growth counted, self-limited or not, at any temperature that the paper tried, unless one foreign solid stayed favoured. The figures are rev-vdW-DF2's. Its new cases are too few for a pass. Of 6 processes that grew the metal, it grew it in 3, but all of those are just old cases with one more dose. In 6 that grew an oxide or a nitride, it grew no metal, but nothing else either. For 7 precursors, its temperatures of decomposition were a mean 219 K from the published ones (42% of the absolute temperature; +162 K with its sign), or 120 K (23%; +40 K) if their carbon can become graphite, against 85 K for guessing their median. Many of the published ones are only upper bounds, and one is disputed. On the old cases, which are no test of the changes, it grew the metal in 19 of the 24 that did (RPBE in 4, and rev-vdW-DF2 in 2 if every adsorbate crowds every other), and wrongly in 3 of the 11 that didn't. It was off by 78 K (16%; +58 K) in 18 lowest reported temperatures of growth, against 47 K for guessing, and by 267 K (50%; +255 K) in 8 of decomposition, or 126 K (24%; +37 K) with graphite, against 86 K. Temperatures outside 50 to 650 °C count as those ends, and without graphite 9 of the 15 precursors didn't decompose below 650 °C. Most of the processes that grew the metal burn the ligands of Ru, Rh or Ir, and none confirms the model's growth from a chloride, or of a silicide or an aluminide. The model also missed our pass mark on published processes for Co, Cu, Ni, Pt, W and four nitrides, with no silicide or aluminide among them. They were listed beforehand, but the model was then changed after runs on closely related cycles, and a few weren't calculated. In rev-vdW-DF2 it grew the metal in 13 of 15 that did (7 if every adsorbate crowds every other, and 4 in RPBE), though two of those were only a Cu precursor's own decomposition. The count stayed at 13 until more of nitrogen's steps were added, which made it 14, but that came after these results had been seen, so the gain is no test. It grew the metal in just 2 of 12 more that had been set aside as poorer tests. It grew a conducting nitride in 2 of 10 that did, and only from 450 °C. Of 28 that gave an oxide, another nitride or nothing, it wrongly grew the conductor in 11 (4 with that crowding), and nothing in 14. With O₂ or O₃ as the only co-reactant, all 12 processes of Co, Cu, Ni and W really gave oxides, but it gave the metal in 7. It was off by a mean 122 K (23% of the absolute temperature; +89 K with its sign) in 11 lowest reported temperatures of growth, most of all on the nitrides, against 79 K for guessing their median. In 11 temperatures of decomposition, many only bounds and none on Cu or Ni, it was off by 264 K (51%; +264 K), or 135 K (26%; +84 K) with graphite, against 66 K. Those figures count as 650 °C the 2 that didn't grow below that, and the 7 that didn't decompose (1 with graphite)."], "members": [{"member": "η₂-CuAl(001)", "note": "Any metal from the precursor by itself grows at this compound face's rates, though it would soon cover the face, so such growth may be false. As the precursor lands, a ligand already lets go of much of its hold on the metal, so its binding includes that, and its first barriers aren't those of the whole molecule. Whether a search finds such a form is partly chance, and can make similar precursors' binding differ by over 2 eV. The precursor's carbon has no sink in the model's main runs, so any that stays shuts the face, and limits the growth by assumption. A lack of deposition by the precursor alone, or a window's upper end, is therefore no sign that it's stable. In the other limit, if its carbon can also become graphite with no barrier, which may be too easy, the precursor alone first goes on depositing at 525 °C in rev-vdW-DF2. Only bare C atoms and chains become graphite, so any other fragments can jam the face, and delay that by over 100 K.", "rev-vdW-DF2": 823.0, "r²SCAN+rVV10": 823.0, "optB88-vdW": 848.0, "RPBE": 723.0}, {"member": "θ-CuAl₂(001)", "note": "No temperature can be given in rev-vdW-DF2, r²SCAN+rVV10, optB88-vdW and RPBE. As the precursor lands, a ligand already lets go of much of its hold on the metal, so its binding includes that, and its first barriers aren't those of the whole molecule. Whether a search finds such a form is partly chance, and can make similar precursors' binding differ by over 2 eV. The precursor's carbon has no sink in the model's main runs, so any that stays shuts the face, and limits the growth by assumption. A lack of deposition by the precursor alone, or a window's upper end, is therefore no sign that it's stable. In the other limit, if its carbon can also become graphite with no barrier, which may be too easy, the precursor alone still stops up to 650 °C in rev-vdW-DF2. Other residues, or fragments that don't reach bare C, can still shut the face, so that is no sign of stability either. Near or below the simulated amounts of CH* and N*, DFT's layers rebuild the face or react, so their saturation is unsure, and a real face may go on reacting."}, {"member": "θ-CuAl₂(101)", "note": "With shared crowding, 648 K. Any metal from the precursor by itself grows at this compound face's rates, though it would soon cover the face, so such growth may be false. As the precursor lands, a ligand already lets go of much of its hold on the metal, so its binding includes that, and its first barriers aren't those of the whole molecule. Whether a search finds such a form is partly chance, and can make similar precursors' binding differ by over 2 eV. The precursor's carbon has no sink in the model's main runs, so any that stays shuts the face, and limits the growth by assumption. A lack of deposition by the precursor alone, or a window's upper end, is therefore no sign that it's stable. In the other limit, if its carbon can also become graphite with no barrier, which may be too easy, the precursor alone first goes on depositing at 400 °C in rev-vdW-DF2. Only bare C atoms and chains become graphite, so any other fragments can jam the face, and delay that by over 100 K. Near or below the simulated amounts of Cu*, iPr-amd*, C* and N*, DFT's layers rebuild the face or react, so their saturation is unsure, and a real face may go on reacting.", "rev-vdW-DF2": 598.0, "r²SCAN+rVV10": 498.0, "optB88-vdW": 623.0, "RPBE": 523.0}], "agreement": {"margin": 25.0, "all methods but RPBE": {"on_each_member's_sign": {"agree": 2, "disagree": 0}, "on_each_pair's_order": {"agree": 1, "disagree": 0}}, "all methods": {"on_each_member's_sign": {"agree": 2, "disagree": 0}, "on_each_pair's_order": {"agree": 1, "disagree": 0}}, "r²SCAN+rVV10 against rev-vdW-DF2": {"on_each_member's_sign": {"agree": 2, "disagree": 0}, "on_each_pair's_order": {"agree": 1, "disagree": 0}, "mean_difference": -50.0, "mean_absolute_difference_as_percent_of_the_mean_size": 7.0, "mean_absolute_difference_in_changes_between_members_as_percent_of_their_mean_size": 44.4}, "optB88-vdW against rev-vdW-DF2": {"on_each_member's_sign": {"agree": 2, "disagree": 0}, "on_each_pair's_order": {"agree": 1, "disagree": 0}, "mean_difference": 25.0, "mean_absolute_difference_as_percent_of_the_mean_size": 3.5, "mean_absolute_difference_in_changes_between_members_as_percent_of_their_mean_size": 0.0}, "RPBE against rev-vdW-DF2": {"on_each_member's_sign": {"agree": 2, "disagree": 0}, "on_each_pair's_order": {"agree": 1, "disagree": 0}, "mean_difference": -87.5, "mean_absolute_difference_as_percent_of_the_mean_size": 12.3, "mean_absolute_difference_in_changes_between_members_as_percent_of_their_mean_size": 11.1}}}, {"quantity": "the lowest temperature at which one dose of the precursor by itself leaves a C atom a nm² in broken ligands, in K", "methods_and_checks": ["Our own mean-field simulations of thermal ALD on one face of the film, every 25 °C from 50 to 650 °C, with rate constants from plane-wave DFT: rev-vdW-DF2's structures and vibrations, and each functional's single points. Doses are 10 Pa of the precursor for 2 s and 100 Pa of each co-reactant for 10 s. optB88-vdW is close kin to rev-vdW-DF2, and RPBE has no dispersion, which can give a molecule a false barrier to landing. The model has only the film's own surface and buries free carbon only where a quantity says so, so it can miss the decomposition that ends a real window. It assumes that by-products never return, so that an uphill cycle can run, that a dose of Si or B limits itself, and that just one layer of a compound film can react in a cycle, and mixes freely. It also assumes that H and a co-reactant's own species don't crowd the precursor's, though in DFT's layers they do. Many windows rest on that, so a note gives rev-vdW-DF2's value with shared crowding where it differs. Each cycle has its own list of steps, whose choice can change a carbon-bearing precursor's growth hundreds of times, and decide whether there is any. A full layer can jam, since a step's products need their whole size in it, which can give a false lack of growth. Growth can be very sensitive to those sizes: making one residue 7% smaller cut one cycle's a hundredfold, and giving fragments that differ only in H their own sizes, in place of one, moved some onsets by over 200 K, in several functionals alike. Growth counts as the film's where it's near its composition, the precursor doesn't go on depositing with its residues, and no one foreign solid stays favoured, with over one atom a nm² of its foreign elements on the face, through all the doses (in unlimited growth, the precursor's) of the last cycle, or of most of the last ones where they swing. One usually is after some dose, so a real film may be impure. Growth doesn't count as self-limited where a longer dose of the precursor, or of a co-reactant with Al or Zn, was found to raise the deposit steeply, to several layers. All four functionals put every checked deposition from a halide, a carbonyl or RuO4 too far uphill, by about half of its enthalpy's mean size, so a lack of growth, or etching, may be false even where they agree. This model missed our pass mark against published processes (70% of each outcome right, and temperatures within 50 K, better than guessing their median and 75% in order). So did an earlier version, whose cases guided its changes. It ran at its own doses, on flat faces, and is fitted to no case, but wasn't built blind to any. Growth counted, self-limited or not, at any temperature that the paper tried, unless one foreign solid stayed favoured. The figures are rev-vdW-DF2's. Its new cases are too few for a pass. Of 6 processes that grew the metal, it grew it in 3, but all of those are just old cases with one more dose. In 6 that grew an oxide or a nitride, it grew no metal, but nothing else either. For 7 precursors, its temperatures of decomposition were a mean 219 K from the published ones (42% of the absolute temperature; +162 K with its sign), or 120 K (23%; +40 K) if their carbon can become graphite, against 85 K for guessing their median. Many of the published ones are only upper bounds, and one is disputed. On the old cases, which are no test of the changes, it grew the metal in 19 of the 24 that did (RPBE in 4, and rev-vdW-DF2 in 2 if every adsorbate crowds every other), and wrongly in 3 of the 11 that didn't. It was off by 78 K (16%; +58 K) in 18 lowest reported temperatures of growth, against 47 K for guessing, and by 267 K (50%; +255 K) in 8 of decomposition, or 126 K (24%; +37 K) with graphite, against 86 K. Temperatures outside 50 to 650 °C count as those ends, and without graphite 9 of the 15 precursors didn't decompose below 650 °C. Most of the processes that grew the metal burn the ligands of Ru, Rh or Ir, and none confirms the model's growth from a chloride, or of a silicide or an aluminide. The model also missed our pass mark on published processes for Co, Cu, Ni, Pt, W and four nitrides, with no silicide or aluminide among them. They were listed beforehand, but the model was then changed after runs on closely related cycles, and a few weren't calculated. In rev-vdW-DF2 it grew the metal in 13 of 15 that did (7 if every adsorbate crowds every other, and 4 in RPBE), though two of those were only a Cu precursor's own decomposition. The count stayed at 13 until more of nitrogen's steps were added, which made it 14, but that came after these results had been seen, so the gain is no test. It grew the metal in just 2 of 12 more that had been set aside as poorer tests. It grew a conducting nitride in 2 of 10 that did, and only from 450 °C. Of 28 that gave an oxide, another nitride or nothing, it wrongly grew the conductor in 11 (4 with that crowding), and nothing in 14. With O₂ or O₃ as the only co-reactant, all 12 processes of Co, Cu, Ni and W really gave oxides, but it gave the metal in 7. It was off by a mean 122 K (23% of the absolute temperature; +89 K with its sign) in 11 lowest reported temperatures of growth, most of all on the nitrides, against 79 K for guessing their median. In 11 temperatures of decomposition, many only bounds and none on Cu or Ni, it was off by 264 K (51%; +264 K), or 135 K (26%; +84 K) with graphite, against 66 K. Those figures count as 650 °C the 2 that didn't grow below that, and the 7 that didn't decompose (1 with graphite)."], "members": [{"member": "η₂-CuAl(001)", "note": "Any metal from the precursor by itself grows at this compound face's rates, though it would soon cover the face, so such growth may be false. As the precursor lands, a ligand already lets go of much of its hold on the metal, so its binding includes that, and its first barriers aren't those of the whole molecule. Whether a search finds such a form is partly chance, and can make similar precursors' binding differ by over 2 eV. The precursor's carbon has no sink in the model's main runs, so any that stays shuts the face, and limits the growth by assumption. A lack of deposition by the precursor alone, or a window's upper end, is therefore no sign that it's stable. In the other limit, if its carbon can also become graphite with no barrier, which may be too easy, the precursor alone first goes on depositing at 525 °C in rev-vdW-DF2. Only bare C atoms and chains become graphite, so any other fragments can jam the face, and delay that by over 100 K.", "rev-vdW-DF2": 373.0, "r²SCAN+rVV10": 373.0, "optB88-vdW": 348.0, "RPBE": 498.0}, {"member": "θ-CuAl₂(001)", "note": "Perhaps lower in rev-vdW-DF2, r²SCAN+rVV10, optB88-vdW and RPBE. As the precursor lands, a ligand already lets go of much of its hold on the metal, so its binding includes that, and its first barriers aren't those of the whole molecule. Whether a search finds such a form is partly chance, and can make similar precursors' binding differ by over 2 eV. The precursor's carbon has no sink in the model's main runs, so any that stays shuts the face, and limits the growth by assumption. A lack of deposition by the precursor alone, or a window's upper end, is therefore no sign that it's stable. In the other limit, if its carbon can also become graphite with no barrier, which may be too easy, the precursor alone still stops up to 650 °C in rev-vdW-DF2. Other residues, or fragments that don't reach bare C, can still shut the face, so that is no sign of stability either. Near or below the simulated amounts of CH* and N*, DFT's layers rebuild the face or react, so their saturation is unsure, and a real face may go on reacting.", "rev-vdW-DF2": 323.0, "r²SCAN+rVV10": 323.0, "optB88-vdW": 323.0, "RPBE": 323.0}, {"member": "θ-CuAl₂(101)", "note": "With shared crowding, 498 K. Any metal from the precursor by itself grows at this compound face's rates, though it would soon cover the face, so such growth may be false. As the precursor lands, a ligand already lets go of much of its hold on the metal, so its binding includes that, and its first barriers aren't those of the whole molecule. Whether a search finds such a form is partly chance, and can make similar precursors' binding differ by over 2 eV. The precursor's carbon has no sink in the model's main runs, so any that stays shuts the face, and limits the growth by assumption. A lack of deposition by the precursor alone, or a window's upper end, is therefore no sign that it's stable. In the other limit, if its carbon can also become graphite with no barrier, which may be too easy, the precursor alone first goes on depositing at 400 °C in rev-vdW-DF2. Only bare C atoms and chains become graphite, so any other fragments can jam the face, and delay that by over 100 K. Near or below the simulated amounts of Cu*, iPr-amd*, C* and N*, DFT's layers rebuild the face or react, so their saturation is unsure, and a real face may go on reacting.", "rev-vdW-DF2": 398.0, "r²SCAN+rVV10": 423.0, "optB88-vdW": 398.0, "RPBE": 448.0}], "agreement": {"margin": 25.0, "all methods but RPBE": {"on_each_member's_sign": {"agree": 3, "disagree": 0}, "on_each_pair's_order": {"agree": 1, "disagree": 0, "too_close_to_tell": 2}}, "all methods": {"on_each_member's_sign": {"agree": 3, "disagree": 0}, "on_each_pair's_order": {"agree": 1, "disagree": 1, "too_close_to_tell": 1}}, "r²SCAN+rVV10 against rev-vdW-DF2": {"on_each_member's_sign": {"agree": 3, "disagree": 0}, "on_each_pair's_order": {"agree": 2, "disagree": 0, "too_close_to_tell": 1}, "mean_difference": 8.33, "mean_absolute_difference_as_percent_of_the_mean_size": 2.3, "mean_absolute_difference_in_changes_between_members_as_percent_of_their_mean_size": 33.3}, "optB88-vdW against rev-vdW-DF2": {"on_each_member's_sign": {"agree": 3, "disagree": 0}, "on_each_pair's_order": {"agree": 1, "disagree": 0, "too_close_to_tell": 2}, "mean_difference": -8.33, "mean_absolute_difference_as_percent_of_the_mean_size": 2.3, "mean_absolute_difference_in_changes_between_members_as_percent_of_their_mean_size": 33.3}, "RPBE against rev-vdW-DF2": {"on_each_member's_sign": {"agree": 3, "disagree": 0}, "on_each_pair's_order": {"agree": 2, "disagree": 0, "too_close_to_tell": 1}, "mean_difference": 58.3, "mean_absolute_difference_as_percent_of_the_mean_size": 16.0, "mean_absolute_difference_in_changes_between_members_as_percent_of_their_mean_size": 166.7}}}, {"quantity": "the lowest temperature at which the precursor by itself goes on depositing if its carbon can also become graphite with no barrier, in K", "methods_and_checks": ["Our own mean-field simulations of thermal ALD on one face of the film, every 25 °C from 50 to 650 °C, with rate constants from plane-wave DFT: rev-vdW-DF2's structures and vibrations, and each functional's single points. Doses are 10 Pa of the precursor for 2 s and 100 Pa of each co-reactant for 10 s. optB88-vdW is close kin to rev-vdW-DF2, and RPBE has no dispersion, which can give a molecule a false barrier to landing. The model has only the film's own surface and buries free carbon only where a quantity says so, so it can miss the decomposition that ends a real window. It assumes that by-products never return, so that an uphill cycle can run, that a dose of Si or B limits itself, and that just one layer of a compound film can react in a cycle, and mixes freely. It also assumes that H and a co-reactant's own species don't crowd the precursor's, though in DFT's layers they do. Many windows rest on that, so a note gives rev-vdW-DF2's value with shared crowding where it differs. Each cycle has its own list of steps, whose choice can change a carbon-bearing precursor's growth hundreds of times, and decide whether there is any. A full layer can jam, since a step's products need their whole size in it, which can give a false lack of growth. Growth can be very sensitive to those sizes: making one residue 7% smaller cut one cycle's a hundredfold, and giving fragments that differ only in H their own sizes, in place of one, moved some onsets by over 200 K, in several functionals alike. Growth counts as the film's where it's near its composition, the precursor doesn't go on depositing with its residues, and no one foreign solid stays favoured, with over one atom a nm² of its foreign elements on the face, through all the doses (in unlimited growth, the precursor's) of the last cycle, or of most of the last ones where they swing. One usually is after some dose, so a real film may be impure. Growth doesn't count as self-limited where a longer dose of the precursor, or of a co-reactant with Al or Zn, was found to raise the deposit steeply, to several layers. All four functionals put every checked deposition from a halide, a carbonyl or RuO4 too far uphill, by about half of its enthalpy's mean size, so a lack of growth, or etching, may be false even where they agree. This model missed our pass mark against published processes (70% of each outcome right, and temperatures within 50 K, better than guessing their median and 75% in order). So did an earlier version, whose cases guided its changes. It ran at its own doses, on flat faces, and is fitted to no case, but wasn't built blind to any. Growth counted, self-limited or not, at any temperature that the paper tried, unless one foreign solid stayed favoured. The figures are rev-vdW-DF2's. Its new cases are too few for a pass. Of 6 processes that grew the metal, it grew it in 3, but all of those are just old cases with one more dose. In 6 that grew an oxide or a nitride, it grew no metal, but nothing else either. For 7 precursors, its temperatures of decomposition were a mean 219 K from the published ones (42% of the absolute temperature; +162 K with its sign), or 120 K (23%; +40 K) if their carbon can become graphite, against 85 K for guessing their median. Many of the published ones are only upper bounds, and one is disputed. On the old cases, which are no test of the changes, it grew the metal in 19 of the 24 that did (RPBE in 4, and rev-vdW-DF2 in 2 if every adsorbate crowds every other), and wrongly in 3 of the 11 that didn't. It was off by 78 K (16%; +58 K) in 18 lowest reported temperatures of growth, against 47 K for guessing, and by 267 K (50%; +255 K) in 8 of decomposition, or 126 K (24%; +37 K) with graphite, against 86 K. Temperatures outside 50 to 650 °C count as those ends, and without graphite 9 of the 15 precursors didn't decompose below 650 °C. Most of the processes that grew the metal burn the ligands of Ru, Rh or Ir, and none confirms the model's growth from a chloride, or of a silicide or an aluminide. The model also missed our pass mark on published processes for Co, Cu, Ni, Pt, W and four nitrides, with no silicide or aluminide among them. They were listed beforehand, but the model was then changed after runs on closely related cycles, and a few weren't calculated. In rev-vdW-DF2 it grew the metal in 13 of 15 that did (7 if every adsorbate crowds every other, and 4 in RPBE), though two of those were only a Cu precursor's own decomposition. The count stayed at 13 until more of nitrogen's steps were added, which made it 14, but that came after these results had been seen, so the gain is no test. It grew the metal in just 2 of 12 more that had been set aside as poorer tests. It grew a conducting nitride in 2 of 10 that did, and only from 450 °C. Of 28 that gave an oxide, another nitride or nothing, it wrongly grew the conductor in 11 (4 with that crowding), and nothing in 14. With O₂ or O₃ as the only co-reactant, all 12 processes of Co, Cu, Ni and W really gave oxides, but it gave the metal in 7. It was off by a mean 122 K (23% of the absolute temperature; +89 K with its sign) in 11 lowest reported temperatures of growth, most of all on the nitrides, against 79 K for guessing their median. In 11 temperatures of decomposition, many only bounds and none on Cu or Ni, it was off by 264 K (51%; +264 K), or 135 K (26%; +84 K) with graphite, against 66 K. Those figures count as 650 °C the 2 that didn't grow below that, and the 7 that didn't decompose (1 with graphite)."], "members": [{"member": "η₂-CuAl(001)", "note": "With shared crowding, 823 K. Any metal from the precursor by itself grows at this compound face's rates, though it would soon cover the face, so such growth may be false. As the precursor lands, a ligand already lets go of much of its hold on the metal, so its binding includes that, and its first barriers aren't those of the whole molecule. Whether a search finds such a form is partly chance, and can make similar precursors' binding differ by over 2 eV. The precursor's carbon has no sink in the model's main runs, so any that stays shuts the face, and limits the growth by assumption. A lack of deposition by the precursor alone, or a window's upper end, is therefore no sign that it's stable. In the other limit, if its carbon can also become graphite with no barrier, which may be too easy, the precursor alone first goes on depositing at 525 °C in rev-vdW-DF2. Only bare C atoms and chains become graphite, so any other fragments can jam the face, and delay that by over 100 K.", "rev-vdW-DF2": 798.0, "r²SCAN+rVV10": 823.0, "optB88-vdW": 773.0, "RPBE": 723.0}, {"member": "θ-CuAl₂(001)", "note": "No temperature can be given in rev-vdW-DF2, r²SCAN+rVV10, optB88-vdW and RPBE. As the precursor lands, a ligand already lets go of much of its hold on the metal, so its binding includes that, and its first barriers aren't those of the whole molecule. Whether a search finds such a form is partly chance, and can make similar precursors' binding differ by over 2 eV. The precursor's carbon has no sink in the model's main runs, so any that stays shuts the face, and limits the growth by assumption. A lack of deposition by the precursor alone, or a window's upper end, is therefore no sign that it's stable. In the other limit, if its carbon can also become graphite with no barrier, which may be too easy, the precursor alone still stops up to 650 °C in rev-vdW-DF2. Other residues, or fragments that don't reach bare C, can still shut the face, so that is no sign of stability either. Near or below the simulated amounts of CH* and N*, DFT's layers rebuild the face or react, so their saturation is unsure, and a real face may go on reacting."}, {"member": "θ-CuAl₂(101)", "note": "With shared crowding, 698 K. Any metal from the precursor by itself grows at this compound face's rates, though it would soon cover the face, so such growth may be false. As the precursor lands, a ligand already lets go of much of its hold on the metal, so its binding includes that, and its first barriers aren't those of the whole molecule. Whether a search finds such a form is partly chance, and can make similar precursors' binding differ by over 2 eV. The precursor's carbon has no sink in the model's main runs, so any that stays shuts the face, and limits the growth by assumption. A lack of deposition by the precursor alone, or a window's upper end, is therefore no sign that it's stable. In the other limit, if its carbon can also become graphite with no barrier, which may be too easy, the precursor alone first goes on depositing at 400 °C in rev-vdW-DF2. Only bare C atoms and chains become graphite, so any other fragments can jam the face, and delay that by over 100 K. Near or below the simulated amounts of Cu*, iPr-amd*, C* and N*, DFT's layers rebuild the face or react, so their saturation is unsure, and a real face may go on reacting.", "rev-vdW-DF2": 673.0, "r²SCAN+rVV10": 498.0, "optB88-vdW": 723.0, "RPBE": 523.0}], "agreement": {"margin": 25.0, "all methods but RPBE": {"on_each_member's_sign": {"agree": 2, "disagree": 0}, "on_each_pair's_order": {"agree": 1, "disagree": 0}}, "all methods": {"on_each_member's_sign": {"agree": 2, "disagree": 0}, "on_each_pair's_order": {"agree": 1, "disagree": 0}}, "r²SCAN+rVV10 against rev-vdW-DF2": {"on_each_member's_sign": {"agree": 2, "disagree": 0}, "on_each_pair's_order": {"agree": 1, "disagree": 0}, "mean_difference": -75.0, "mean_absolute_difference_as_percent_of_the_mean_size": 13.6, "mean_absolute_difference_in_changes_between_members_as_percent_of_their_mean_size": 160.0}, "optB88-vdW against rev-vdW-DF2": {"on_each_member's_sign": {"agree": 2, "disagree": 0}, "on_each_pair's_order": {"agree": 1, "disagree": 0}, "mean_difference": 12.5, "mean_absolute_difference_as_percent_of_the_mean_size": 5.1, "mean_absolute_difference_in_changes_between_members_as_percent_of_their_mean_size": 60.0}, "RPBE against rev-vdW-DF2": {"on_each_member's_sign": {"agree": 2, "disagree": 0}, "on_each_pair's_order": {"agree": 1, "disagree": 0}, "mean_difference": -112.0, "mean_absolute_difference_as_percent_of_the_mean_size": 15.3, "mean_absolute_difference_in_changes_between_members_as_percent_of_their_mean_size": 60.0}}}, {"quantity": "the width of the film's window of self-limited growth up to 400 °C, in K (25 for each temperature in it)", "methods_and_checks": ["Our own mean-field simulations of thermal ALD on one face of the film, every 25 °C from 50 to 650 °C, with rate constants from plane-wave DFT: rev-vdW-DF2's structures and vibrations, and each functional's single points. Doses are 10 Pa of the precursor for 2 s and 100 Pa of each co-reactant for 10 s. optB88-vdW is close kin to rev-vdW-DF2, and RPBE has no dispersion, which can give a molecule a false barrier to landing. The model has only the film's own surface and buries free carbon only where a quantity says so, so it can miss the decomposition that ends a real window. It assumes that by-products never return, so that an uphill cycle can run, that a dose of Si or B limits itself, and that just one layer of a compound film can react in a cycle, and mixes freely. It also assumes that H and a co-reactant's own species don't crowd the precursor's, though in DFT's layers they do. Many windows rest on that, so a note gives rev-vdW-DF2's value with shared crowding where it differs. Each cycle has its own list of steps, whose choice can change a carbon-bearing precursor's growth hundreds of times, and decide whether there is any. A full layer can jam, since a step's products need their whole size in it, which can give a false lack of growth. Growth can be very sensitive to those sizes: making one residue 7% smaller cut one cycle's a hundredfold, and giving fragments that differ only in H their own sizes, in place of one, moved some onsets by over 200 K, in several functionals alike. Growth counts as the film's where it's near its composition, the precursor doesn't go on depositing with its residues, and no one foreign solid stays favoured, with over one atom a nm² of its foreign elements on the face, through all the doses (in unlimited growth, the precursor's) of the last cycle, or of most of the last ones where they swing. One usually is after some dose, so a real film may be impure. Growth doesn't count as self-limited where a longer dose of the precursor, or of a co-reactant with Al or Zn, was found to raise the deposit steeply, to several layers. All four functionals put every checked deposition from a halide, a carbonyl or RuO4 too far uphill, by about half of its enthalpy's mean size, so a lack of growth, or etching, may be false even where they agree. This model missed our pass mark against published processes (70% of each outcome right, and temperatures within 50 K, better than guessing their median and 75% in order). So did an earlier version, whose cases guided its changes. It ran at its own doses, on flat faces, and is fitted to no case, but wasn't built blind to any. Growth counted, self-limited or not, at any temperature that the paper tried, unless one foreign solid stayed favoured. The figures are rev-vdW-DF2's. Its new cases are too few for a pass. Of 6 processes that grew the metal, it grew it in 3, but all of those are just old cases with one more dose. In 6 that grew an oxide or a nitride, it grew no metal, but nothing else either. For 7 precursors, its temperatures of decomposition were a mean 219 K from the published ones (42% of the absolute temperature; +162 K with its sign), or 120 K (23%; +40 K) if their carbon can become graphite, against 85 K for guessing their median. Many of the published ones are only upper bounds, and one is disputed. On the old cases, which are no test of the changes, it grew the metal in 19 of the 24 that did (RPBE in 4, and rev-vdW-DF2 in 2 if every adsorbate crowds every other), and wrongly in 3 of the 11 that didn't. It was off by 78 K (16%; +58 K) in 18 lowest reported temperatures of growth, against 47 K for guessing, and by 267 K (50%; +255 K) in 8 of decomposition, or 126 K (24%; +37 K) with graphite, against 86 K. Temperatures outside 50 to 650 °C count as those ends, and without graphite 9 of the 15 precursors didn't decompose below 650 °C. Most of the processes that grew the metal burn the ligands of Ru, Rh or Ir, and none confirms the model's growth from a chloride, or of a silicide or an aluminide. The model also missed our pass mark on published processes for Co, Cu, Ni, Pt, W and four nitrides, with no silicide or aluminide among them. They were listed beforehand, but the model was then changed after runs on closely related cycles, and a few weren't calculated. In rev-vdW-DF2 it grew the metal in 13 of 15 that did (7 if every adsorbate crowds every other, and 4 in RPBE), though two of those were only a Cu precursor's own decomposition. The count stayed at 13 until more of nitrogen's steps were added, which made it 14, but that came after these results had been seen, so the gain is no test. It grew the metal in just 2 of 12 more that had been set aside as poorer tests. It grew a conducting nitride in 2 of 10 that did, and only from 450 °C. Of 28 that gave an oxide, another nitride or nothing, it wrongly grew the conductor in 11 (4 with that crowding), and nothing in 14. With O₂ or O₃ as the only co-reactant, all 12 processes of Co, Cu, Ni and W really gave oxides, but it gave the metal in 7. It was off by a mean 122 K (23% of the absolute temperature; +89 K with its sign) in 11 lowest reported temperatures of growth, most of all on the nitrides, against 79 K for guessing their median. In 11 temperatures of decomposition, many only bounds and none on Cu or Ni, it was off by 264 K (51%; +264 K), or 135 K (26%; +84 K) with graphite, against 66 K. Those figures count as 650 °C the 2 that didn't grow below that, and the 7 that didn't decompose (1 with graphite)."], "members": [{"member": "η₂-CuAl(001)", "note": "With shared crowding, 0 K. Any metal from the precursor by itself grows at this compound face's rates, though it would soon cover the face, so such growth may be false. As the precursor lands, a ligand already lets go of much of its hold on the metal, so its binding includes that, and its first barriers aren't those of the whole molecule. Whether a search finds such a form is partly chance, and can make similar precursors' binding differ by over 2 eV. The precursor's carbon has no sink in the model's main runs, so any that stays shuts the face, and limits the growth by assumption. A lack of deposition by the precursor alone, or a window's upper end, is therefore no sign that it's stable. In the other limit, if its carbon can also become graphite with no barrier, which may be too easy, the precursor alone first goes on depositing at 525 °C in rev-vdW-DF2. Only bare C atoms and chains become graphite, so any other fragments can jam the face, and delay that by over 100 K. In rev-vdW-DF2 at 325 to 400 °C a dose converts or removes nearly all of the main solid in the one layer within reach, so with a deeper reach it might go on.", "rev-vdW-DF2": 25.0, "r²SCAN+rVV10": 0.0, "optB88-vdW": 25.0, "RPBE": 0.0}, {"member": "θ-CuAl₂(001)", "note": "As the precursor lands, a ligand already lets go of much of its hold on the metal, so its binding includes that, and its first barriers aren't those of the whole molecule. Whether a search finds such a form is partly chance, and can make similar precursors' binding differ by over 2 eV. The precursor's carbon has no sink in the model's main runs, so any that stays shuts the face, and limits the growth by assumption. A lack of deposition by the precursor alone, or a window's upper end, is therefore no sign that it's stable. In the other limit, if its carbon can also become graphite with no barrier, which may be too easy, the precursor alone still stops up to 650 °C in rev-vdW-DF2. Other residues, or fragments that don't reach bare C, can still shut the face, so that is no sign of stability either. Near or below the simulated amounts of CH* and N*, DFT's layers rebuild the face or react, so their saturation is unsure, and a real face may go on reacting.", "rev-vdW-DF2": 0.0, "r²SCAN+rVV10": 0.0, "optB88-vdW": 0.0, "RPBE": 0.0}, {"member": "θ-CuAl₂(101)", "note": "Any metal from the precursor by itself grows at this compound face's rates, though it would soon cover the face, so such growth may be false. As the precursor lands, a ligand already lets go of much of its hold on the metal, so its binding includes that, and its first barriers aren't those of the whole molecule. Whether a search finds such a form is partly chance, and can make similar precursors' binding differ by over 2 eV. The precursor's carbon has no sink in the model's main runs, so any that stays shuts the face, and limits the growth by assumption. A lack of deposition by the precursor alone, or a window's upper end, is therefore no sign that it's stable. In the other limit, if its carbon can also become graphite with no barrier, which may be too easy, the precursor alone first goes on depositing at 400 °C in rev-vdW-DF2. Only bare C atoms and chains become graphite, so any other fragments can jam the face, and delay that by over 100 K. In rev-vdW-DF2 at 50 to 400 °C a dose converts or removes nearly all of the main solid in the one layer within reach, so with a deeper reach it might go on. Near or below the simulated amounts of Cu*, iPr-amd*, C* and N*, DFT's layers rebuild the face or react, so their saturation is unsure, and a real face may go on reacting.", "rev-vdW-DF2": 0.0, "r²SCAN+rVV10": 0.0, "optB88-vdW": 0.0, "RPBE": 0.0}], "agreement": {"margin": 25.0, "all methods but RPBE": {"on_each_member's_sign": {"agree": 0, "disagree": 0, "too_close_to_tell": 3}, "on_each_pair's_order": {"agree": 0, "disagree": 0, "too_close_to_tell": 3}}, "all methods": {"on_each_member's_sign": {"agree": 0, "disagree": 0, "too_close_to_tell": 3}, "on_each_pair's_order": {"agree": 0, "disagree": 0, "too_close_to_tell": 3}}, "r²SCAN+rVV10 against rev-vdW-DF2": {"on_each_member's_sign": {"agree": 0, "disagree": 0, "too_close_to_tell": 3}, "on_each_pair's_order": {"agree": 0, "disagree": 0, "too_close_to_tell": 3}, "mean_difference": -8.33, "mean_absolute_difference_as_percent_of_the_mean_size": null, "mean_absolute_difference_in_changes_between_members_as_percent_of_their_mean_size": null}, "optB88-vdW against rev-vdW-DF2": {"on_each_member's_sign": {"agree": 0, "disagree": 0, "too_close_to_tell": 3}, "on_each_pair's_order": {"agree": 0, "disagree": 0, "too_close_to_tell": 3}, "mean_difference": 0.0, "mean_absolute_difference_as_percent_of_the_mean_size": null, "mean_absolute_difference_in_changes_between_members_as_percent_of_their_mean_size": null}, "RPBE against rev-vdW-DF2": {"on_each_member's_sign": {"agree": 0, "disagree": 0, "too_close_to_tell": 3}, "on_each_pair's_order": {"agree": 0, "disagree": 0, "too_close_to_tell": 3}, "mean_difference": -8.33, "mean_absolute_difference_as_percent_of_the_mean_size": null, "mean_absolute_difference_in_changes_between_members_as_percent_of_their_mean_size": null}}}]}